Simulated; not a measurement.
{"series": "Wet etching by OH⁻, with 2 further water molecules: Ge(SiH₃)–SiH₃, with H or OH on the centre", "what_changes": "the number of OH groups on the centre", "about": "These values are gathered from the members' own records, and the series may have further members that aren't given here. A pair of members is compared in the methods that have both. The methods disagree on it if two put it in opposite orders, each by more than any stated margin, and it's otherwise too close to tell if one is within that margin. Signs are counted likewise. A percentage is null where the mean size is within the margin. Agreement between methods doesn't show that they're right.", "quantities": [{"quantity": "the free-energy barrier at 25 °C, in kJ/mol, as the largest rise from the separate reactants, their complex or an intermediate", "methods_and_checks": ["Each cluster is a free molecule, whose name gives the bond that breaks after a dash, or as atoms 1 and 2 of its SMILES, and one step's rate isn't a film's etch rate. The functionals' values are def2-TZVPD single points by PySCF 2.15.1, in SMD water unless another continuum is named, on B3LYP-D4's structures, which a learned potential proposed, and with B3LYP-D4's vibrations. Any CCSD(T) is Psi4 1.11's DLPNO, with MP2's correction to the basis limit and ωB97M-V's solvation. The separate reactants are the cluster alone, and the etchant with its waters, each at 1 mol/L but for water, which is pure. Every method's barrier is along the path whose top is the lowest found by ωB97M-V, though it may start from a minimum beside that path, and every method's highest free energy is on that same path, which needn't be the lowest by the other methods. These calculations missed their check against measurements. ωB97M-V's barriers are 13 kJ/mol (17%) off on average for molecules in water, and order 49 of 53 clearly different pairs rightly, but its differences are about as far off as the measured ones are large. Against films' etch rates it's 27 kJ/mol (30%) off for Si, Ge and their compounds, and 44 (54%) too low for metals' oxides. It orders only 24 of 35 clear pairs of films rightly, and wrongly makes nitride faster than silica in dilute HF, and Ge slower than Si in H₂O₂.", "Water's own path also runs in such a bath, so a barrier above water's doesn't mean that this etchant slows the step."], "members": [{"member": "GeH₂(SiH₃)–SiH₃", "note": "Direct.", "ωB97M-V": 104.1, "PBE0-D3(BJ)": 102.8, "r²SCAN-D4": 103.3, "LC-ωPBE-D3(BJ)": 114.2, "CCSD(T)": 113.6, "ωB97M-V in C-PCM": 98.0}, {"member": "Ge(SiH₃)(OH)₂–SiH₃", "note": "Associative.", "ωB97M-V": 64.2, "PBE0-D3(BJ)": 61.4, "r²SCAN-D4": 60.4, "LC-ωPBE-D3(BJ)": 74.8, "ωB97M-V in C-PCM": 50.7}], "agreement": {"margin": 4.0, "all methods": {"on_each_member's_sign": {"agree": 2, "disagree": 0}, "on_each_pair's_order": {"agree": 1, "disagree": 0}}, "PBE0-D3(BJ) against ωB97M-V": {"on_each_member's_sign": {"agree": 2, "disagree": 0}, "on_each_pair's_order": {"agree": 1, "disagree": 0}, "mean_difference": -2.05, "mean_absolute_difference_as_percent_of_the_mean_size": 2.4, "mean_absolute_difference_in_changes_between_members_as_percent_of_their_mean_size": 3.8}, "r²SCAN-D4 against ωB97M-V": {"on_each_member's_sign": {"agree": 2, "disagree": 0}, "on_each_pair's_order": {"agree": 1, "disagree": 0}, "mean_difference": -2.3, "mean_absolute_difference_as_percent_of_the_mean_size": 2.7, "mean_absolute_difference_in_changes_between_members_as_percent_of_their_mean_size": 7.5}, "LC-ωPBE-D3(BJ) against ωB97M-V": {"on_each_member's_sign": {"agree": 2, "disagree": 0}, "on_each_pair's_order": {"agree": 1, "disagree": 0}, "mean_difference": 10.4, "mean_absolute_difference_as_percent_of_the_mean_size": 12.3, "mean_absolute_difference_in_changes_between_members_as_percent_of_their_mean_size": 1.3}, "ωB97M-V in C-PCM against ωB97M-V": {"on_each_member's_sign": {"agree": 2, "disagree": 0}, "on_each_pair's_order": {"agree": 1, "disagree": 0}, "mean_difference": -9.8, "mean_absolute_difference_as_percent_of_the_mean_size": 11.6, "mean_absolute_difference_in_changes_between_members_as_percent_of_their_mean_size": 18.5}}}, {"quantity": "the path's highest free energy above the separate reactants at 25 °C, in kJ/mol", "methods_and_checks": ["Each cluster is a free molecule, whose name gives the bond that breaks after a dash, or as atoms 1 and 2 of its SMILES, and one step's rate isn't a film's etch rate. The functionals' values are def2-TZVPD single points by PySCF 2.15.1, in SMD water unless another continuum is named, on B3LYP-D4's structures, which a learned potential proposed, and with B3LYP-D4's vibrations. Any CCSD(T) is Psi4 1.11's DLPNO, with MP2's correction to the basis limit and ωB97M-V's solvation. The separate reactants are the cluster alone, and the etchant with its waters, each at 1 mol/L but for water, which is pure. Every method's barrier is along the path whose top is the lowest found by ωB97M-V, though it may start from a minimum beside that path, and every method's highest free energy is on that same path, which needn't be the lowest by the other methods. These calculations missed their check against measurements. ωB97M-V's barriers are 13 kJ/mol (17%) off on average for molecules in water, and order 49 of 53 clearly different pairs rightly, but its differences are about as far off as the measured ones are large. Against films' etch rates it's 27 kJ/mol (30%) off for Si, Ge and their compounds, and 44 (54%) too low for metals' oxides. It orders only 24 of 35 clear pairs of films rightly, and wrongly makes nitride faster than silica in dilute HF, and Ge slower than Si in H₂O₂.", "Water's own path also runs in such a bath, so a barrier above water's doesn't mean that this etchant slows the step."], "members": [{"member": "GeH₂(SiH₃)–SiH₃", "ωB97M-V": 104.1, "PBE0-D3(BJ)": 102.8, "r²SCAN-D4": 103.3, "LC-ωPBE-D3(BJ)": 114.2, "CCSD(T)": 113.6, "ωB97M-V in C-PCM": 98.0}, {"member": "Ge(SiH₃)(OH)₂–SiH₃", "ωB97M-V": 64.2, "PBE0-D3(BJ)": 61.4, "r²SCAN-D4": 58.3, "LC-ωPBE-D3(BJ)": 74.8, "ωB97M-V in C-PCM": 49.5}], "agreement": {"margin": 4.0, "all methods": {"on_each_member's_sign": {"agree": 2, "disagree": 0}, "on_each_pair's_order": {"agree": 1, "disagree": 0}}, "PBE0-D3(BJ) against ωB97M-V": {"on_each_member's_sign": {"agree": 2, "disagree": 0}, "on_each_pair's_order": {"agree": 1, "disagree": 0}, "mean_difference": -2.05, "mean_absolute_difference_as_percent_of_the_mean_size": 2.4, "mean_absolute_difference_in_changes_between_members_as_percent_of_their_mean_size": 3.8}, "r²SCAN-D4 against ωB97M-V": {"on_each_member's_sign": {"agree": 2, "disagree": 0}, "on_each_pair's_order": {"agree": 1, "disagree": 0}, "mean_difference": -3.35, "mean_absolute_difference_as_percent_of_the_mean_size": 4.0, "mean_absolute_difference_in_changes_between_members_as_percent_of_their_mean_size": 12.8}, "LC-ωPBE-D3(BJ) against ωB97M-V": {"on_each_member's_sign": {"agree": 2, "disagree": 0}, "on_each_pair's_order": {"agree": 1, "disagree": 0}, "mean_difference": 10.4, "mean_absolute_difference_as_percent_of_the_mean_size": 12.3, "mean_absolute_difference_in_changes_between_members_as_percent_of_their_mean_size": 1.3}, "ωB97M-V in C-PCM against ωB97M-V": {"on_each_member's_sign": {"agree": 2, "disagree": 0}, "on_each_pair's_order": {"agree": 1, "disagree": 0}, "mean_difference": -10.4, "mean_absolute_difference_as_percent_of_the_mean_size": 12.4, "mean_absolute_difference_in_changes_between_members_as_percent_of_their_mean_size": 21.6}}}]}